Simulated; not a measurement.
{"material": "P4/mbm Ta₃B₂(111) on C2/m HgCdO₂(11-1)", "family": "metals on semiconductors and insulators", "design": {"substrate": "HgCdO2", "film": "Ta3B2", "fit": 1}, "method": "One abrupt interface between two stoichiometric slabs in vacuum, at 0 K, with the film strained to the substrate. Indices are on the axes of each space group's standard setting. Each crystal was relaxed beforehand in r²SCAN+rVV10 in VASP. The learned potential PET-MAD ranked its faces and endings, and with D3 chose the arrangement, and but for magnetic metals and some other magnets set the film's thinning and inner displacements and each slab's far face, which DFT holds as they are. r²SCAN+rVV10 in our DFT code (PAW, 480 eV, dipole correction) relaxed up to 6 Å on each side of the interface, and the same atoms of each slab alone, for up to three pairs of endings. The values are those of the pair with the highest work of separation less the cost of its two cuts, which is the potential's less what the bare slabs gain in DFT. Band edges are those of the unstrained bulk crystals in HSE06, plus any spin–orbit shift from r²SCAN in VASP, lined up by the atoms' potentials in each slab's middle, and followed to the interface along any field there.", "check_against_measurements": {"summary": "The barriers were compared with published measurements on 249 pairs, whatever face was measured and with a pair's two barriers related by its measured gap, and were 0.45 eV off for electrons and 0.53 for holes (root mean square), with the largest misses on wide gaps. Their differences between two substrates under one metal beat predicting none, though for electrons only narrowly without the gaps of over 5 eV, but those between two metals on one substrate didn't: they were 0.44 eV off against 0.38, though 70% of those measured at 0.2 eV or more had the right sign. The works were compared with those of 62 pairs, mostly from liquid drops on ceramics or glass and then raised by 28% (the median by which the solid metals' calculated surface energies exceed their liquids' measured surface tensions), and were 0.76 J/m² too high on average, most of all on nitrides, SiC and diamond, and their differences were worse than predicting none (1.04 against 0.54 J/m²). The dipole is unchecked. Where two metals' barriers were calculated to differ by 0.65 eV or more, the measured difference was typically a third of that, so a ranking of metals is the calculation's, and may not hold in real contacts. The 25 electron barriers that were calculated at 0.6 eV or less, with 1.5 eV or more for holes, were 0.5 eV too low on average. About a fifth of the library was added after this comparison: most of its magnets, ordered alloys and semimetals, every crystal of over 24 atoms, and those with Pr, Nd or a noble gas. Eleven electron barriers with those metals, seven of them Cr's, were then 0.77 eV off, or 0.43 without Cr on BN, which was 2.2 eV too low. Three more were stopped unfinished.", "properties": {"electron barrier": {"bar": "missed, with an error in a change of substrate of 0.63 eV, against a bar of 0.40 and 1.31 for predicting no change", "least_change_taken_as_resolved": "0.65 eV"}, "hole barrier": {"bar": "missed, with an error in a change of substrate of 0.80 eV, against a bar of 0.40 and 1.71 for predicting no change", "least_change_taken_as_resolved": "0.8 eV"}}, "failed": {"a barrier's change between two metals on one substrate": "an error of 0.44 eV, against a bar of 0.40 and 0.38 for predicting no change", "work of separation": "an error in a change of 1.04 J/m², against a bar of 0.45 and 0.54 for predicting no change"}}, "known_limit": "Against measurements of liquid metals on crystals with a gap, this method's works of separation did worse than predicting no change. They are those of ideal, clean faces, and can be many times the measured ones, above all on diamond, SiC and nitrides. Our DFT code often warns that a k-mesh, which is shifted off Γ, lacks the crystal's symmetry. For 107 bulk crystals with that warning, the HSE06 gaps were within 0.1 eV of VASP's. Its effect on the slabs is untested.", "warnings": ["Nothing tests how far the two crystals would react in time, or whether this interface could be grown. Other faces, endings or oxygen contents can give very different values."], "caution": "Some of these results are doubtful; see the notes after them.", "substrate": {"formula": "HgCdO2", "space_group": "C2/m", "lattice_lengths_A": [6.019, 3.463, 6.466], "face": "(11-1)", "cells_in_the_ending": 1, "outer_planes_before_relaxing": "O, HgCd at 0.6 Å, O at 1.1 Å, O at 2.8 Å", "on_the_relaxed_bare_face": "each element's outermost atom lies at a depth of 0.0 Å for O, 0.4 Å for Hg and 0.5 Å for Cd", "hse06_gap_eV": 1.85, "r2scan_rvv10_gap_without_spin_orbit_coupling_eV": 0.79, "spin_orbit_coupling_included": true, "bare_ionisation_energy_eV": 6.23, "bare_electron_affinity_eV": 4.38}, "film": {"formula": "Ta3B2", "space_group": "P4/mbm", "lattice_lengths_A": [6.169, 6.169, 3.28], "face": "(111)", "cells_in_the_ending": 1, "outer_planes_before_relaxing": "B, Ta₄ at 0.7 Å, TaB at 1.6 Å, B₂ at 2.1 Å", "on_the_relaxed_bare_face": "each element's outermost atom lies at a depth of 0.0 Å for B and 0.5 Å for Ta", "note": "The lattice lengths are the unstrained crystal's, and the bare levels the strained film's.", "bare_work_function_eV": 4.42}, "fit": "2 cells of Ta₃B₂(111) on 4 of HgCdO₂(11-1), with [01-1] along [1-10], in 92.1 Å² and 228 atoms; the film is strained by −0.2% and −3.1% in the plane and +0.7% along its normal", "values": {"electron_barrier_eV": -0.15, "hole_barrier_eV": 2.0, "work_of_separation_J_per_m2": 4.48, "shortest_distance_across_A": 1.82, "interface_dipole_eV": 0.18}, "standard_errors": {"electron_barrier_eV": 0.2, "hole_barrier_eV": 0.2, "interface_dipole_eV": 0.2}, "definitions": {"electron_barrier_eV": "The substrate's conduction edge less the Fermi level.", "hole_barrier_eV": "The Fermi level less the substrate's valence edge.", "work_of_separation_J_per_m2": "The energy to part the interface into two relaxed slabs, with the film still strained.", "shortest_distance_across_A": "The shortest distance between an atom of the substrate and one of the film.", "interface_dipole_eV": "How far joining raises the film's levels against the substrate's, from where a common vacuum level puts them.", "standard_errors": "Rough allowances for tied endings, a field in a slab, charge in r²SCAN's bands or a semimetal's gap on the k-mesh. They aren't statistical, and leave out the method's own error."}, "search": ["the learned potential PET-MAD, with D3's dispersion, relaxed 48 placings of 3 pairs of endings, and has a work of separation of 4.58 J/m² for this one", "HgCdO₂ ends, before relaxing and in one cell of its face, in O, HgCd at 0.6 Å, O at 1.1 Å, O at 2.8 Å", "Ta₃B₂ ends, before relaxing and in one cell of its face, in B, Ta₄ at 0.7 Å, TaB at 1.6 Å, B₂ at 2.1 Å"], "other_endings": ["in the same DFT with Ta₃B₂ ending in TaB, Ta₄ at 0.9 Å, TaB at 1.8 Å, B₂ at 2.2 Å, which ranks 0.63 J/m² behind: electron barrier 0.06 eV, hole barrier 1.79 eV, dipole −0.10 eV and work of separation 3.70 J/m², with a bare work function of 4.35 eV for Ta₃B₂ and Ta–O nearest across (its joined cell's furthest atom, of O, moved 2.64 Å; less sure, for charge in r²SCAN's own bands, a rearranged joined cell and the start of a reaction or of mixing)", "in the same DFT with Ta₃B₂ ending in B₂, TaB at 0.5 Å, Ta₄ at 1.3 Å, TaB at 2.1 Å, which ranks 1.48 J/m² behind: electron barrier 0.10 eV, hole barrier 1.75 eV, dipole +0.55 eV and work of separation 2.85 J/m², with a bare work function of 5.03 eV for Ta₃B₂ and B–O nearest across (its joined cell's furthest atom, of O, moved 1.76 Å; less sure, for charge in r²SCAN's own bands, a rearranged joined cell and the start of a reaction or of mixing)"], "bonding": "shortest distance across 1.82 Å (Ta–O, the film's atom first); contacts within 1.17 times their covalent radii and 0.7 Å of both atoms' shortest: Ta–O 16.3 per nm² at 1.82–2.14 Å, B–Cd 2.2 per nm² at 2.39–2.54 Å", "structure": {"cell_A": [[-6.944, 0.0, 0.0], [-2.782, -13.27, 0.0], [0.0, 0.0, 50.4]], "symbols": "O Hg Cd O O Hg Cd O O Hg Cd O O Hg Cd O O Hg Cd O O Hg Cd O O Hg Cd O O Hg Cd O O Hg Cd O O Hg Cd O O Hg Cd O O Hg Cd O O Hg Cd O O Hg Cd O O Hg Cd O O Hg Cd O O Hg Cd O O Hg Cd O O Hg Cd O O Hg Cd O O Hg Cd O O Hg Cd O O Hg Cd O O Hg Cd O O Hg Cd O O Hg Cd O O Hg Cd O O Hg Cd O O Hg Cd O O Hg Cd O O Hg Cd O O Hg Cd O Ta B B Ta B Ta Ta Ta Ta B Ta B B Ta B Ta Ta Ta Ta B Ta B B Ta B Ta Ta Ta Ta B Ta B B Ta B Ta Ta Ta Ta B Ta B B Ta B Ta Ta Ta Ta B Ta B B Ta B Ta Ta Ta Ta B Ta B B Ta B Ta Ta Ta Ta B Ta B B Ta B Ta Ta Ta Ta B Ta B B Ta B Ta Ta Ta Ta B Ta B B Ta B Ta Ta Ta Ta B", "substrate_atoms": 128, "positions_from_the_learned_potential_A": [[-4.76, -1.39, 7.69], [-4.56, -6.09, 8.06], [-6.48, -2.68, 8.18], [-4.72, -4.16, 8.49], [-6.47, -2.49, 10.46], [-6.65, -0.59, 10.93], [-4.74, -3.92, 10.85], [-6.48, -5.33, 11.39], [-4.74, -3.57, 13.13], [-4.91, -1.67, 13.69], [-6.47, -4.98, 13.69], [-4.73, -6.4, 14.26], [-6.46, -4.56, 15.96], [-6.63, -2.66, 16.52], [-4.73, -5.98, 16.52], [-6.8, -0.76, 17.09], [-4.72, -5.56, 18.79], [-4.89, -3.65, 19.36], [-6.8, -0.34, 19.36], [-5.06, -1.75, 19.92], [-6.45, -6.55, 21.63], [-6.62, -4.65, 22.19], [-5.05, -1.33, 22.19], [-6.79, -2.75, 22.75], [-5.0, -0.88, 24.6], [-4.89, -5.73, 24.8], [-6.68, -2.41, 25.0], [-4.95, -3.8, 25.36], [-6.07, -2.87, 27.86], [-6.76, -6.91, 27.49], [-4.49, -4.37, 27.47], [-1.37, -5.34, 29.16], [-1.28, -1.39, 7.69], [-8.03, -6.09, 8.06], [-3.01, -2.68, 8.18], [-1.25, -4.16, 8.49], [-3.0, -2.49, 10.46], [-3.17, -0.59, 10.93], [-1.27, -3.92, 10.85], [-3.0, -5.33, 11.39], [-1.26, -3.57, 13.13], [-1.43, -1.67, 13.69], [-3.0, -4.98, 13.69], [-8.2, -6.4, 14.26], [-2.99, -4.56, 15.96], [-3.16, -2.66, 16.52], [-1.25, -5.98, 16.52], [-3.33, -0.76, 17.09], [-1.25, -5.56, 18.79], [-1.42, -3.65, 19.36], [-3.33, -0.34, 19.36], [-1.59, -1.75, 19.92], [-2.97, -6.55, 21.63], [-3.14, -4.65, 22.19], [-1.58, -1.33, 22.19], [-3.32, -2.75, 22.75], [-1.48, -1.09, 24.57], [-1.49, -5.61, 25.25], [-3.28, -2.35, 24.93], [-1.64, -3.68, 25.93], [-3.7, -2.7, 28.98], [-3.77, -6.88, 27.96], [-1.37, -3.22, 28.02], [-5.71, -4.48, 30.0], [-4.41, -8.02, 7.69], [-4.22, -12.73, 8.06], [-6.13, -9.32, 8.18], [-4.38, -10.8, 8.49], [-6.13, -9.13, 10.46], [-6.3, -7.23, 10.93], [-4.39, -10.56, 10.85], [-6.13, -11.96, 11.39], [-4.39, -10.2, 13.13], [-4.56, -8.3, 13.69], [-6.13, -11.62, 13.69], [-4.39, -13.03, 14.26], [-6.12, -11.2, 15.96], [-6.29, -9.3, 16.52], [-4.38, -12.61, 16.52], [-6.46, -7.39, 17.09], [-4.37, -12.19, 18.79], [-4.54, -10.29, 19.36], [-6.45, -6.97, 19.36], [-4.72, -8.39, 19.92], [-6.1, -13.19, 21.63], [-6.27, -11.28, 22.19], [-4.71, -7.97, 22.19], [-6.44, -9.38, 22.75], [-4.8, -7.66, 24.46], [-4.55, -12.45, 25.0], [-6.51, -9.0, 24.94], [-4.85, -10.54, 25.47], [-5.31, -9.01, 29.12], [-2.81, -0.03, 28.09], [-4.47, -10.56, 27.63], [-3.14, -11.8, 29.08], [-7.88, -8.02, 7.69], [-7.69, -12.73, 8.06], [-2.66, -9.32, 8.18], [-7.85, -10.8, 8.49], [-2.65, -9.13, 10.46], [-2.83, -7.23, 10.93], [-7.86, -10.56, 10.85], [-2.66, -11.96, 11.39], [-7.86, -10.2, 13.13], [-8.03, -8.3, 13.69], [-2.65, -11.62, 13.69], [-7.86, -13.03, 14.26], [-2.65, -11.2, 15.96], [-2.82, -9.3, 16.52], [-7.85, -12.61, 16.52], [-2.99, -7.39, 17.09], [-7.85, -12.19, 18.79], [-8.02, -10.29, 19.36], [-2.98, -6.97, 19.36], [-8.19, -8.39, 19.92], [-9.57, -13.19, 21.63], [-2.8, -11.28, 22.19], [-8.18, -7.97, 22.19], [-2.97, -9.38, 22.75], [-8.24, -7.47, 24.54], [-7.9, -12.25, 25.26], [-3.01, -9.02, 24.94], [-8.07, -10.32, 25.87], [-3.29, -8.8, 27.09], [-5.69, -0.12, 27.89], [-8.33, -9.35, 27.87], [-7.26, -11.42, 29.91], [-7.48, -13.25, 42.71], [-3.93, -5.96, 42.34], [-5.02, -4.64, 42.34], [-2.81, -3.98, 42.01], [-0.9, -2.46, 41.8], [-7.14, -4.64, 41.27], [-2.94, -1.35, 41.25], [-0.49, -0.15, 41.24], [-5.44, -2.53, 41.24], [-5.12, -0.28, 40.45], [-4.64, -5.44, 40.14], [-2.31, -4.8, 39.86], [-3.53, -3.33, 39.86], [-1.23, -2.72, 39.45], [-6.28, -1.21, 39.32], [-5.64, -3.46, 38.57], [-1.46, -0.15, 38.57], [-7.31, -5.6, 38.55], [-3.95, -1.32, 38.55], [-5.0, -5.72, 37.77], [-3.11, -4.22, 37.61], [-0.81, -3.59, 37.23], [-2.0, -2.14, 37.23], [-6.65, -1.51, 36.85], [-4.76, -0.01, 36.66], [-4.12, -2.26, 35.91], [-1.35, -5.58, 35.91], [-5.81, -4.4, 35.91], [-2.44, -0.12, 35.91], [-3.49, -4.5, 35.15], [-1.61, -3.0, 35.0], [-6.24, -2.38, 34.6], [-0.51, -0.92, 34.59], [-5.15, -0.31, 34.18], [-4.63, -5.45, 34.02], [-2.63, -1.06, 33.26], [-6.77, -4.38, 33.34], [-4.31, -3.2, 33.22], [-2.29, -5.57, 33.31], [-1.96, -3.31, 32.61], [-7.05, -1.81, 32.39], [-4.76, -1.18, 31.86], [-7.3, -6.36, 32.0], [-5.0, -5.6, 31.57], [-2.99, -4.31, 31.53], [-2.36, -6.39, 30.49], [-5.63, -2.52, 29.7], [-2.87, -2.17, 30.67], [-7.66, -4.27, 30.79], [-0.77, -2.05, 30.13], [-6.09, -6.61, 42.71], [-5.32, -12.6, 42.34], [-6.41, -11.27, 42.34], [-4.2, -10.61, 42.01], [-2.29, -9.09, 41.8], [-8.53, -11.27, 41.27], [-4.33, -7.99, 41.25], [-1.88, -6.79, 41.24], [-6.84, -9.17, 41.24], [-6.51, -6.91, 40.45], [-6.04, -12.08, 40.14], [-3.7, -11.44, 39.86], [-4.92, -9.96, 39.86], [-2.62, -9.36, 39.45], [-7.67, -7.85, 39.32], [-7.03, -10.09, 38.57], [-2.85, -6.79, 38.57], [-8.71, -12.24, 38.55], [-5.34, -7.96, 38.55], [-6.39, -12.35, 37.77], [-4.5, -10.85, 37.61], [-2.2, -10.22, 37.23], [-3.39, -8.77, 37.23], [-8.04, -8.14, 36.85], [-6.15, -6.64, 36.66], [-5.52, -8.9, 35.91], [-2.74, -12.22, 35.91], [-7.2, -11.04, 35.91], [-3.83, -6.76, 35.91], [-4.88, -11.14, 35.14], [-2.99, -9.65, 34.98], [-7.62, -9.03, 34.6], [-1.88, -7.57, 34.61], [-6.52, -6.95, 34.21], [-6.04, -12.08, 33.99], [-3.98, -7.68, 33.27], [-8.17, -11.01, 33.27], [-5.7, -9.81, 33.24], [-3.72, -12.2, 33.25], [-3.36, -9.92, 32.55], [-8.39, -8.43, 32.4], [-6.07, -7.76, 31.97], [-8.78, -13.01, 31.93], [-6.43, -12.34, 31.54], [-4.53, -10.84, 31.46], [-3.88, -13.09, 30.45], [-6.67, -9.59, 30.37], [-4.07, -8.62, 30.68], [-9.18, -10.93, 30.69], [-1.85, -8.71, 30.11]], "relaxed_positions_A": [[-4.76, -1.39, 7.69], [-4.56, -6.09, 8.06], [-6.48, -2.68, 8.18], [-4.72, -4.16, 8.49], [-6.47, -2.49, 10.46], [-6.65, -0.59, 10.93], [-4.74, -3.92, 10.85], [-6.48, -5.33, 11.39], [-4.74, -3.57, 13.13], [-4.91, -1.67, 13.69], [-6.47, -4.98, 13.69], [-4.73, -6.4, 14.26], [-6.46, -4.56, 15.96], [-6.63, -2.66, 16.52], [-4.73, -5.98, 16.52], [-6.8, -0.76, 17.09], [-4.72, -5.56, 18.79], [-4.89, -3.65, 19.36], [-6.8, -0.34, 19.36], [-5.06, -1.75, 19.92], [-6.45, -6.55, 21.63], [-6.62, -4.65, 22.19], [-5.05, -1.33, 22.19], [-6.79, -2.75, 22.75], [-5.05, -0.85, 24.56], [-4.99, -5.78, 24.68], [-6.76, -2.4, 25.02], [-5.03, -3.81, 25.13], [-6.16, -3.04, 27.56], [-6.69, -6.76, 27.51], [-4.28, -4.41, 27.14], [-1.36, -5.37, 29.28], [-1.28, -1.39, 7.69], [-8.03, -6.09, 8.06], [-3.01, -2.68, 8.18], [-1.25, -4.16, 8.49], [-3.0, -2.49, 10.46], [-3.17, -0.59, 10.93], [-1.27, -3.92, 10.85], [-3.0, -5.33, 11.39], [-1.26, -3.57, 13.13], [-1.43, -1.67, 13.69], [-3.0, -4.98, 13.69], [-8.2, -6.4, 14.26], [-2.99, -4.56, 15.96], [-3.16, -2.66, 16.52], [-1.25, -5.98, 16.52], [-3.33, -0.76, 17.09], [-1.25, -5.56, 18.79], [-1.42, -3.65, 19.36], [-3.33, -0.34, 19.36], [-1.59, -1.75, 19.92], [-2.97, -6.55, 21.63], [-3.14, -4.65, 22.19], [-1.58, -1.33, 22.19], [-3.32, -2.75, 22.75], [-1.51, -1.05, 24.52], [-1.55, -5.62, 25.26], [-3.34, -2.28, 24.92], [-1.8, -3.67, 25.97], [-3.81, -2.45, 29.14], [-3.84, -6.8, 28.29], [-1.54, -3.28, 28.09], [-5.73, -4.47, 30.0], [-4.41, -8.02, 7.69], [-4.22, -12.73, 8.06], [-6.13, -9.32, 8.18], [-4.38, -10.8, 8.49], [-6.13, -9.13, 10.46], [-6.3, -7.23, 10.93], [-4.39, -10.56, 10.85], [-6.13, -11.96, 11.39], [-4.39, -10.2, 13.13], [-4.56, -8.3, 13.69], [-6.13, -11.62, 13.69], [-4.39, -13.03, 14.26], [-6.12, -11.2, 15.96], [-6.29, -9.3, 16.52], [-4.38, -12.61, 16.52], [-6.46, -7.39, 17.09], [-4.37, -12.19, 18.79], [-4.54, -10.29, 19.36], [-6.45, -6.97, 19.36], [-4.72, -8.39, 19.92], [-6.1, -13.19, 21.63], [-6.27, -11.28, 22.19], [-4.71, -7.97, 22.19], [-6.44, -9.38, 22.75], [-4.82, -7.72, 24.43], [-4.56, -12.42, 25.04], [-6.52, -9.01, 24.97], [-4.84, -10.52, 25.59], [-5.32, -8.98, 29.18], [-2.74, -0.05, 28.04], [-4.35, -10.4, 27.71], [-3.12, -11.74, 29.14], [-7.88, -8.02, 7.69], [-7.69, -12.73, 8.06], [-2.66, -9.32, 8.18], [-7.85, -10.8, 8.49], [-2.65, -9.13, 10.46], [-2.83, -7.23, 10.93], [-7.86, -10.56, 10.85], [-2.66, -11.96, 11.39], [-7.86, -10.2, 13.13], [-8.03, -8.3, 13.69], [-2.65, -11.62, 13.69], [-7.86, -13.03, 14.26], [-2.65, -11.2, 15.96], [-2.82, -9.3, 16.52], [-7.85, -12.61, 16.52], [-2.99, -7.39, 17.09], [-7.85, -12.19, 18.79], [-8.02, -10.29, 19.36], [-2.98, -6.97, 19.36], [-8.19, -8.39, 19.92], [-9.57, -13.19, 21.63], [-2.8, -11.28, 22.19], [-8.18, -7.97, 22.19], [-2.97, -9.38, 22.75], [-8.2, -7.47, 24.48], [-7.95, -12.21, 25.24], [-2.99, -8.98, 24.96], [-8.1, -10.28, 25.9], [-3.25, -8.64, 27.09], [-5.69, -0.03, 27.93], [-8.29, -9.16, 27.91], [-7.22, -11.39, 30.01], [-7.43, -13.16, 42.82], [-3.88, -5.87, 42.45], [-4.96, -4.55, 42.44], [-2.75, -3.89, 42.12], [-0.84, -2.37, 41.9], [-7.08, -4.54, 41.37], [-2.89, -1.26, 41.36], [-0.44, -0.06, 41.35], [-5.39, -2.44, 41.34], [-5.06, -0.19, 40.56], [-4.59, -5.35, 40.25], [-2.25, -4.71, 39.97], [-3.47, -3.24, 39.97], [-1.17, -2.63, 39.56], [-6.22, -1.12, 39.43], [-5.58, -3.37, 38.68], [-1.4, -0.06, 38.67], [-7.26, -5.51, 38.66], [-3.9, -1.23, 38.65], [-4.94, -5.63, 37.88], [-3.05, -4.13, 37.72], [-0.75, -3.5, 37.34], [-1.95, -2.05, 37.34], [-6.59, -1.42, 36.95], [-4.7, 0.08, 36.77], [-4.07, -2.17, 36.02], [-1.29, -5.49, 36.02], [-5.75, -4.31, 36.02], [-2.39, -0.03, 36.02], [-3.44, -4.42, 35.26], [-1.54, -2.92, 35.1], [-6.19, -2.28, 34.69], [-0.44, -0.85, 34.68], [-5.1, -0.21, 34.3], [-4.57, -5.35, 34.12], [-2.56, -0.98, 33.38], [-6.72, -4.3, 33.45], [-4.23, -3.11, 33.33], [-2.25, -5.47, 33.41], [-1.9, -3.24, 32.71], [-6.97, -1.73, 32.45], [-4.69, -1.03, 32.04], [-7.25, -6.29, 32.11], [-4.98, -5.5, 31.65], [-2.98, -4.21, 31.62], [-2.38, -6.36, 30.65], [-5.73, -2.65, 29.29], [-2.88, -2.07, 30.81], [-7.65, -4.24, 30.86], [-0.73, -2.04, 30.15], [-6.04, -6.52, 42.82], [-5.27, -12.5, 42.45], [-6.35, -11.18, 42.44], [-4.14, -10.52, 42.12], [-2.23, -9.0, 41.9], [-8.47, -11.18, 41.37], [-4.28, -7.9, 41.36], [-1.83, -6.7, 41.35], [-6.78, -9.08, 41.34], [-6.45, -6.82, 40.56], [-5.98, -11.99, 40.25], [-3.64, -11.35, 39.97], [-4.86, -9.87, 39.97], [-2.56, -9.27, 39.56], [-7.61, -7.76, 39.43], [-6.97, -10.0, 38.68], [-2.79, -6.7, 38.67], [-8.65, -12.15, 38.66], [-5.29, -7.87, 38.65], [-6.34, -12.26, 37.88], [-4.45, -10.76, 37.72], [-2.14, -10.13, 37.34], [-3.34, -8.68, 37.34], [-7.99, -8.05, 36.95], [-6.09, -6.55, 36.77], [-5.46, -8.81, 36.02], [-2.68, -12.12, 36.02], [-7.14, -10.95, 36.02], [-3.78, -6.67, 36.02], [-4.83, -11.06, 35.25], [-2.93, -9.56, 35.09], [-7.57, -8.94, 34.69], [-1.82, -7.49, 34.71], [-6.46, -6.86, 34.31], [-5.98, -11.99, 34.12], [-3.93, -7.59, 33.37], [-8.13, -10.93, 33.38], [-5.63, -9.74, 33.34], [-3.67, -12.11, 33.36], [-3.32, -9.86, 32.64], [-8.34, -8.35, 32.47], [-6.02, -7.68, 32.04], [-8.73, -12.94, 32.05], [-6.39, -12.25, 31.67], [-4.5, -10.81, 31.54], [-3.87, -13.04, 30.52], [-6.68, -9.54, 30.47], [-4.08, -8.58, 30.77], [-9.16, -10.89, 30.76], [-1.84, -8.71, 30.2]], "largest_force_eV_per_A": 0.047}, "notes_on_the_results": {"warnings": ["The Fermi level has reached r²SCAN's own conduction band, whose carriers hold it back, so the barriers are less sure. The edges are read just behind the relaxed atoms.", "A negative barrier's size isn't reliable, since the edges were corrected after the charge had settled, and the k-mesh misses the band's extremum. It means that there is little or no barrier, and that the other is about the gap.", "The joined cell has rearranged, moving an atom of O in HgCdO₂ by 2.2 Å and an atom of Ta in Ta₃B₂ by 1.6 Å, and another search could end elsewhere.", "The crystals have begun to react or mix, and the values include that. These atoms have lost at least half of their shortest bonds to their own crystal, and are bonded to the other: 6 O of HgCdO₂ (from Hg to Ta), 3 Hg of HgCdO₂ (from O to Ta), 1 Cd of HgCdO₂ (from O to B) and 1 Ta of Ta₃B₂ (from Ta to O)."]}, "run_times": ["structure search with the learned potential PET-MAD and D3 (228 atoms): 639 s on 16 vCPUs (AMD EPYC).", "r²SCAN+rVV10 potentials and edges of a bulk crystal in our DFT code (4 atoms): 4 s on 16 vCPUs (AMD EPYC).", "HSE06 band edges of a bulk crystal in our DFT code (4 atoms): 6 s on 16 vCPUs (AMD EPYC).", "r²SCAN+rVV10 relaxation of a slab in our DFT code, 8 runs (100 to 228 atoms): 215 to 4,402 s each on 16 vCPUs (Intel Xeon).", "r²SCAN+rVV10 single point of a slab in our DFT code, 3 runs (228 atoms): 479 to 887 s each on 60 vCPUs (Intel Xeon).", "r²SCAN+rVV10 single point of a slab in our DFT code, 5 runs (100 to 128 atoms): 82 to 568 s each on 16 vCPUs (Intel Xeon)."]}